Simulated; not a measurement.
{"material": "P-43m Cu₃VSe₄(110) on Fm-3m NaI(110)", "family": "junctions of semiconductors and insulators", "design": {"substrate": "NaI", "film": "Cu3VSe4", "fit": 1}, "method": "One abrupt interface between two stoichiometric slabs in vacuum, at 0 K, with the film strained to the substrate. Indices are on the axes of each space group's standard setting. Each crystal was relaxed beforehand in r²SCAN+rVV10 in VASP. The learned potential PET-MAD ranked its faces and endings, and with D3 chose the arrangement, and but for magnetic metals and some other magnets set the film's thinning and inner displacements and each slab's far face, which DFT holds as they are. r²SCAN+rVV10 in our DFT code (PAW, 480 eV, dipole correction) relaxed up to 6 Å on each side of the interface, and the same atoms of each slab alone, for up to three pairs of endings. The values are those of the pair with the highest work of separation less the cost of its two cuts, which is the potential's less what the bare slabs gain in DFT. That pair's bare film is then compared, by its shape, with a table, made once beforehand, of the substrates that this library's calculations relaxed for the same cut of its face. Here the most like of them lies clearly above the lowest in a cell that tiles this one, of those with no more paired anions. So the film is also started from that lowest slab, strained to fit, and relaxed and run in the same way as the search's. It ends 0.16 J/m² lower, so the work of separation, the film's bare levels and the dipole are that film's. The field that carries the film's band edges to the interface in the joined cell is still fitted with the search's own film. Band edges are those of the unstrained bulk crystals in HSE06, plus any spin–orbit shift, lined up by the atoms' potentials in each slab's middle, and followed to the interface along any field there. The spin–orbit shifts of NaI and Cu₃VSe₄ are from r²SCAN in VASP.", "check_against_measurements": {"summary": "The valence offsets were compared with published measurements on 103 pairs, whatever face was measured, and the conduction offsets on 40, many of them derived from measured gaps. They were 0.91 and 0.93 eV off (root mean square). Half of the valence offsets were within 0.38 eV, but 19 missed by over 1 eV, and the worst by 3.9 eV. Sorted afterwards, those with a face that is said to be made neutral by a partly filled plane, or with a warning of a field, did no better than predicting no change, and those with a gap of over 6 eV were about 1.2 eV off. The work and the dipole are unchecked. About a fifth of the library was added after this comparison: most of its magnets, ordered alloys and semimetals, every crystal of over 24 atoms, and those with Pr, Nd or a noble gas.", "properties": {"valence offset": {"bar": "missed, with a mean error in a change of 0.92 eV, against a bar of 0.35 and 1.76 for predicting no change", "least_change_taken_as_resolved": "0.95 eV"}, "conduction offset": {"bar": "missed, with a mean error in a change of 0.70 eV, against a bar of 0.35 and 1.42 for predicting no change", "least_change_taken_as_resolved": "0.95 eV"}}}, "known_limit": "Our DFT code often warns that a k-mesh, which is shifted off Γ, lacks the crystal's symmetry. For 107 bulk crystals with that warning, the HSE06 gaps were within 0.1 eV of VASP's. Its effect on the slabs is untested.", "warnings": ["Nothing tests how far the two crystals would react in time, or whether this interface could be grown. Other faces, endings or oxygen contents can give very different values."], "caution": "Some of these results are doubtful; see the notes after them.", "substrate": {"formula": "NaI", "space_group": "Fm-3m", "lattice_lengths_A": [6.381, 6.381, 6.381], "face": "(110)", "cells_in_the_ending": 1, "outer_planes_before_relaxing": "NaI, NaI at 2.3 Å", "on_the_relaxed_bare_face": "each element's outermost atom lies at a depth of 0.0 Å for I and 0.3 Å for Na", "hse06_gap_eV": 4.47, "r2scan_rvv10_gap_without_spin_orbit_coupling_eV": 4.49, "spin_orbit_coupling_included": true, "bare_ionisation_energy_eV": 6.18, "bare_electron_affinity_eV": 1.71}, "film": {"formula": "Cu3VSe4", "space_group": "P-43m", "lattice_lengths_A": [5.546, 5.546, 5.546], "face": "(110)", "cells_in_the_ending": 1, "outer_planes_before_relaxing": "CuSe, CuVSe₂ at 2.0 Å (the cut goes through a plane of Cu₂Se₂, and leaves it partly filled, with CuSe)", "on_the_relaxed_bare_face": "each element's outermost atom lies at a depth of 0.0 Å for Se, 1.8 Å for V and 1.8 Å for Cu", "note": "The lattice lengths are the unstrained crystal's, and the bare levels the strained film's.", "hse06_gap_eV": 1.7, "r2scan_rvv10_gap_without_spin_orbit_coupling_eV": 0.99, "spin_orbit_coupling_included": true, "bare_ionisation_energy_eV": 6.68, "bare_electron_affinity_eV": 4.99}, "fit": "2 cells of Cu₃VSe₄(110) on 3 of NaI(110), with [1-10] along [1-1-2], in 86.4 Å² and 144 atoms; the film is strained by −0.4% and −0.4% in the plane and +0.5% along its normal", "values": {"valence_offset_eV": 1.51, "conduction_offset_eV": -1.26, "work_of_separation_J_per_m2": 0.44, "shortest_distance_across_A": 2.55, "interface_dipole_eV": null, "alignment": "straddling (type I), with the lower conduction edge in Cu₃VSe₄ and the higher valence edge in Cu₃VSe₄"}, "standard_errors": {}, "definitions": {"valence_offset_eV": "The film's valence edge less the substrate's.", "conduction_offset_eV": "The film's conduction edge less the substrate's.", "work_of_separation_J_per_m2": "The energy to part the interface into two relaxed slabs, with the film still strained.", "shortest_distance_across_A": "The shortest distance between an atom of the substrate and one of the film.", "interface_dipole_eV": "How far joining raises the film's levels against the substrate's, from where a common vacuum level puts them."}, "search": ["the learned potential PET-MAD, with D3's dispersion, relaxed 32 placings, and has a work of separation of 0.64 J/m² for this one, against its own bare slabs", "NaI ends, before relaxing and in one cell of its face, in NaI, NaI at 2.3 Å", "Cu₃VSe₄ ends, before relaxing and in one cell of its face, in CuSe, CuVSe₂ at 2.0 Å (the cut goes through a plane of Cu₂Se₂, and leaves it partly filled, with CuSe)"], "other_endings": [], "bonding": "shortest distance across 2.55 Å (Cu–I, the film's atom first); contacts within 1.17 times their covalent radii and 0.7 Å of both atoms' shortest: Cu–I 3.5 per nm² at 2.55–2.84 Å, Se–Na 4.6 per nm² at 2.93–3.06 Å, Cu–Na 1.2 per nm² at 3.18 Å, V–Na 1.2 per nm² at 3.65 Å", "structure": {"cell_A": [[4.512, 6.381, 0.0], [-9.024, 6.381, 0.0], [0.0, 0.0, 56.0]], "symbols": "Na I Na I Na I Na I Na I Na I Na I Na I Na I Na I Na I Na I Na I Na I Na I Na I Na I Na I Na I Na I Na I Na I Na I Na I Cu Se Cu V Se Se Se Cu Cu Se Cu V Se Se Se Cu Cu Se Cu V Se Se Se Cu Cu Se Cu V Se Se Se Cu Cu Se Cu V Se Se Se Cu Cu Se Cu V Se Se Se Cu Cu Se Cu V Se Se Se Cu Cu Se Cu V Se Se Se Cu Cu Se Cu V Se Se Se Cu Cu Se Cu V Se Se Se Cu Cu Se Cu V Se Se Se Cu Cu Se Cu V Se Se Se Cu", "substrate_atoms": 48, "positions_from_the_learned_potential_A": [[-2.26, 9.58, 7.75], [-2.25, 6.38, 7.49], [-4.51, 6.38, 9.69], [-4.51, 9.57, 9.82], [-2.26, 9.57, 12.04], [-2.26, 6.38, 12.04], [-4.51, 6.38, 14.29], [-4.51, 9.57, 14.29], [-2.26, 9.57, 16.55], [-2.26, 6.38, 16.55], [-4.53, 6.37, 18.77], [-4.56, 9.54, 18.87], [-2.26, 9.58, 20.91], [-2.22, 6.46, 21.04], [-4.53, 6.22, 23.02], [-5.05, 9.08, 23.79], [2.25, 3.2, 7.75], [-6.77, 6.38, 7.49], [-9.02, 6.38, 9.69], [-0.0, 3.19, 9.82], [2.26, 3.19, 12.04], [-6.77, 6.38, 12.04], [0.0, 0.0, 14.29], [-0.0, 3.19, 14.29], [2.26, 3.19, 16.55], [-6.77, 6.38, 16.55], [4.48, 6.36, 18.74], [0.06, 3.2, 18.79], [2.2, 3.14, 21.13], [-6.93, 6.33, 21.05], [4.45, 6.32, 23.55], [-0.11, 3.52, 23.36], [-2.26, 3.2, 7.75], [2.26, 6.38, 7.49], [0.0, 6.38, 9.69], [-4.51, 3.19, 9.82], [-2.26, 3.19, 12.04], [2.26, 6.38, 12.04], [-0.0, 6.38, 14.29], [0.0, 9.57, 14.29], [-2.26, 3.19, 16.55], [2.26, 6.38, 16.55], [0.04, 6.4, 18.77], [-4.49, 3.2, 18.74], [-2.13, 3.19, 20.88], [2.34, 6.33, 21.13], [0.03, 6.57, 23.3], [-4.39, 3.22, 22.87], [-4.05, 10.38, 48.0], [-4.39, 8.19, 48.51], [1.26, 4.14, 46.6], [-5.52, 8.92, 46.57], [-5.5, 11.34, 46.51], [-7.66, 8.13, 46.65], [-4.41, 8.11, 44.66], [-6.67, 7.35, 44.63], [-4.36, 10.5, 44.59], [-6.64, 4.95, 44.55], [-0.98, 0.94, 42.64], [-7.75, 5.73, 42.63], [-7.74, 8.08, 42.63], [-5.45, 11.32, 42.64], [-6.65, 4.95, 40.71], [-4.37, 10.52, 40.66], [-6.63, 7.33, 40.66], [-4.39, 8.14, 40.62], [1.27, 4.13, 38.69], [-5.49, 8.92, 38.69], [-5.49, 11.27, 38.69], [-7.71, 8.13, 38.69], [-4.39, 8.14, 36.77], [-6.63, 7.33, 36.72], [-4.37, 10.52, 36.72], [-6.64, 4.95, 36.67], [-0.98, 0.94, 34.75], [-7.75, 5.73, 34.75], [-7.74, 8.08, 34.75], [-5.45, 11.32, 34.75], [-6.65, 4.95, 32.83], [-4.37, 10.52, 32.78], [-6.63, 7.33, 32.78], [-4.39, 8.14, 32.73], [1.27, 4.13, 30.81], [-5.49, 8.92, 30.81], [-5.49, 11.27, 30.81], [-7.71, 8.13, 30.81], [-4.35, 8.17, 28.9], [-6.59, 7.37, 28.86], [-4.22, 10.55, 28.92], [-6.49, 5.0, 28.79], [-1.01, 0.79, 27.08], [-7.68, 5.81, 26.94], [1.18, 1.8, 27.0], [-5.23, 11.22, 26.89], [-6.59, 5.2, 24.97], [-6.44, 7.53, 25.24], [0.47, 7.19, 48.0], [0.12, 5.0, 48.51], [-3.25, 7.33, 46.6], [-1.01, 5.73, 46.57], [-0.98, 8.15, 46.51], [-3.14, 4.94, 46.65], [0.1, 4.92, 44.66], [-2.16, 4.15, 44.63], [0.15, 7.31, 44.59], [-2.13, 1.76, 44.55], [-5.49, 4.13, 42.64], [-3.24, 2.54, 42.63], [-3.23, 4.89, 42.63], [-0.94, 8.13, 42.64], [-2.13, 1.76, 40.71], [0.14, 7.33, 40.66], [-2.11, 4.14, 40.66], [0.12, 4.95, 40.62], [-3.24, 7.32, 38.69], [-0.98, 5.73, 38.69], [-0.98, 8.08, 38.69], [-3.2, 4.94, 38.69], [0.12, 4.95, 36.77], [-2.12, 4.14, 36.72], [0.14, 7.33, 36.72], [-2.13, 1.76, 36.67], [-5.49, 4.13, 34.75], [-3.24, 2.54, 34.75], [-3.23, 4.89, 34.75], [-0.94, 8.13, 34.75], [-2.13, 1.76, 32.83], [0.14, 7.33, 32.78], [-2.11, 4.14, 32.78], [0.12, 4.95, 32.73], [-3.24, 7.32, 30.81], [-0.98, 5.73, 30.81], [-0.98, 8.08, 30.81], [-3.2, 4.94, 30.81], [0.1, 4.94, 28.89], [-2.15, 4.14, 28.75], [0.05, 7.33, 28.83], [-2.22, 1.75, 28.88], [-5.37, 4.21, 26.82], [1.21, 8.71, 26.89], [-3.02, 4.67, 26.52], [-1.02, 8.19, 26.89], [2.1, 7.41, 25.18], [-2.33, 3.34, 24.65]], "relaxed_positions_A": [[-2.26, 9.58, 7.75], [-2.25, 6.38, 7.49], [-4.51, 6.38, 9.69], [-4.51, 9.57, 9.82], [-2.26, 9.57, 12.04], [-2.26, 6.38, 12.04], [-4.51, 6.38, 14.29], [-4.51, 9.57, 14.29], [-2.26, 9.57, 16.55], [-2.26, 6.38, 16.55], [-4.55, 6.36, 18.82], [-4.57, 9.54, 18.84], [-2.3, 9.58, 20.96], [-2.24, 6.44, 21.04], [-4.48, 6.18, 23.14], [-5.0, 9.07, 23.81], [2.25, 3.2, 7.75], [-6.77, 6.38, 7.49], [-9.02, 6.38, 9.69], [-0.0, 3.19, 9.82], [2.26, 3.19, 12.04], [-6.77, 6.38, 12.04], [0.0, 0.0, 14.29], [0.0, 3.19, 14.29], [2.26, 3.19, 16.55], [-6.77, 6.38, 16.55], [4.48, 6.37, 18.79], [0.05, 3.2, 18.78], [2.22, 3.14, 21.17], [-6.92, 6.34, 21.08], [4.4, 6.26, 23.63], [-0.07, 3.54, 23.4], [-2.26, 3.2, 7.75], [2.26, 6.38, 7.49], [0.0, 6.38, 9.69], [-4.51, 3.19, 9.82], [-2.26, 3.19, 12.04], [2.26, 6.38, 12.04], [0.0, 6.38, 14.29], [0.0, 9.57, 14.29], [-2.26, 3.19, 16.55], [2.26, 6.38, 16.55], [0.05, 6.4, 18.83], [-4.5, 3.19, 18.73], [-2.12, 3.18, 20.95], [2.33, 6.33, 21.15], [-0.05, 6.58, 23.41], [-4.43, 3.2, 22.88], [-4.04, 10.39, 48.01], [-4.39, 8.2, 48.51], [1.26, 4.14, 46.61], [-5.52, 8.92, 46.57], [-5.49, 11.35, 46.52], [-7.65, 8.14, 46.66], [-4.41, 8.12, 44.67], [-6.67, 7.35, 44.64], [-4.36, 10.51, 44.6], [-6.64, 4.96, 44.56], [-0.98, 0.95, 42.64], [-7.75, 5.74, 42.64], [-7.74, 8.09, 42.64], [-5.45, 11.33, 42.64], [-6.64, 4.96, 40.72], [-4.37, 10.53, 40.67], [-6.62, 7.34, 40.67], [-4.38, 8.15, 40.62], [1.28, 4.14, 38.7], [-5.49, 8.93, 38.7], [-5.48, 11.28, 38.7], [-7.7, 8.14, 38.7], [-4.39, 8.15, 36.78], [-6.63, 7.34, 36.73], [-4.37, 10.53, 36.73], [-6.64, 4.96, 36.68], [-0.98, 0.95, 34.76], [-7.75, 5.74, 34.76], [-7.74, 8.09, 34.76], [-5.45, 11.33, 34.76], [-6.64, 4.96, 32.84], [-4.37, 10.53, 32.79], [-6.62, 7.34, 32.79], [-4.38, 8.15, 32.74], [1.28, 4.14, 30.82], [-5.49, 8.93, 30.82], [-5.48, 11.28, 30.82], [-7.7, 8.14, 30.82], [-4.35, 8.17, 28.9], [-6.58, 7.37, 28.88], [-4.23, 10.54, 28.91], [-6.5, 5.0, 28.81], [-1.0, 0.83, 27.07], [-7.68, 5.83, 26.96], [1.21, 1.82, 27.01], [-5.24, 11.26, 26.9], [-6.6, 5.21, 24.99], [-6.42, 7.54, 25.26], [0.47, 7.2, 48.01], [0.12, 5.01, 48.51], [-3.25, 7.34, 46.61], [-1.01, 5.73, 46.57], [-0.98, 8.16, 46.52], [-3.14, 4.95, 46.66], [0.1, 4.93, 44.67], [-2.16, 4.16, 44.64], [0.16, 7.31, 44.6], [-2.13, 1.77, 44.56], [-5.49, 4.14, 42.64], [-3.23, 2.55, 42.64], [-3.23, 4.9, 42.64], [-0.94, 8.14, 42.64], [-2.13, 1.77, 40.72], [0.14, 7.34, 40.67], [-2.11, 4.15, 40.67], [0.13, 4.96, 40.62], [-3.23, 7.33, 38.7], [-0.98, 5.74, 38.7], [-0.97, 8.09, 38.7], [-3.19, 4.95, 38.7], [0.12, 4.96, 36.78], [-2.11, 4.15, 36.73], [0.15, 7.34, 36.73], [-2.13, 1.77, 36.68], [-5.49, 4.14, 34.76], [-3.23, 2.55, 34.76], [-3.23, 4.9, 34.76], [-0.94, 8.14, 34.76], [-2.13, 1.77, 32.84], [0.14, 7.34, 32.79], [-2.11, 4.15, 32.79], [0.13, 4.96, 32.74], [-3.23, 7.33, 30.82], [-0.98, 5.74, 30.82], [-0.97, 8.09, 30.82], [-3.19, 4.95, 30.82], [0.11, 4.94, 28.89], [-2.13, 4.14, 28.78], [0.05, 7.32, 28.84], [-2.21, 1.75, 28.89], [-5.39, 4.2, 26.83], [1.2, 8.73, 26.9], [-3.04, 4.69, 26.58], [-1.02, 8.18, 26.9], [2.11, 7.49, 25.18], [-2.28, 3.41, 24.72]], "largest_force_eV_per_A": 0.017}, "notes_on_the_results": {"warnings": ["Cu₃VSe₄'s bare levels, and so the dipole, are those of its partly filled plane, and may be far from a real surface's. So may the line-up, where the crystals hardly bond.", "Alone, the slab of Cu₃VSe₄ has rearranged, moving an atom of Cu by 3.9 Å. Its bare levels are that slab's, and the work is measured against it.", "The joined cell is the search's own, and wasn't started again from the lower bare film, so it may not be the lowest. A lower one would have a higher work, and could have another line-up and dipole.", "The comparison with measurements had each search's own bare slabs and joined cell, so it doesn't test a work that is found this way."], "why_null": "Values of interface_dipole_eV that aren't known to be sound are left out."}, "run_times": ["structure search with the learned potential PET-MAD and D3 (144 atoms): 216 s on 16 vCPUs (AMD EPYC).", "r²SCAN+rVV10 potentials and edges of a bulk crystal in our DFT code, 2 runs (2 to 8 atoms): 6 to 7 s each on 16 vCPUs (Intel Xeon).", "HSE06 band edges of a bulk crystal in our DFT code, 2 runs (2 to 8 atoms): 5 to 11 s each on 16 vCPUs (AMD EPYC, Intel Xeon).", "r²SCAN+rVV10 relaxation of a slab in our DFT code, 3 runs (48 to 144 atoms): 16 to 573 s each on 16 vCPUs (AMD EPYC, Intel Xeon).", "r²SCAN+rVV10 single point of a slab in our DFT code, 3 runs (48 to 144 atoms): 18 to 462 s each on 16 vCPUs (AMD EPYC).", "r²SCAN+rVV10 relaxation of the film that starts from the table's slab in our DFT code (96 atoms): 125 s on 16 vCPUs (Intel Xeon).", "r²SCAN+rVV10 single point of the film that starts from the table's slab in our DFT code (96 atoms): 193 s on 16 vCPUs (Intel Xeon).", "HSE06 band edges of NaI, at listed points and over the zone, in our DFT code (2 atoms): 7 s on 16 vCPUs (AMD EPYC).", "HSE06 band edges of Cu₃VSe₄, at listed points and over the zone, in our DFT code (8 atoms): 19 s on 16 vCPUs (AMD EPYC)."]}